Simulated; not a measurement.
{"material": "Pna2₁ CdP₂(010) on Cmc2₁ Si₂N₂O(110)", "family": "junctions of semiconductors and insulators", "design": {"substrate": "Si2N2O", "film": "CdP2", "fit": 1}, "method": "One abrupt interface between two stoichiometric slabs in vacuum, at 0 K, with the film strained to the substrate. Indices are on the axes of each space group's standard setting. Each crystal was relaxed beforehand in r²SCAN+rVV10 in VASP. The learned potential PET-MAD ranked its faces and endings, and with D3 chose the arrangement, and but for magnetic metals and some other magnets set the film's thinning and inner displacements and each slab's far face, which DFT holds as they are. r²SCAN+rVV10 in our DFT code (PAW, 480 eV, dipole correction) relaxed up to 6 Å on each side of the interface, and the same atoms of each slab alone, for up to three pairs of endings. The values are those of the pair with the highest work of separation less the cost of its two cuts, which is the potential's less what the bare slabs gain in DFT. Band edges are those of the unstrained bulk crystals in HSE06, plus any spin–orbit shift from r²SCAN in VASP, lined up by the atoms' potentials in each slab's middle, and followed to the interface along any field there.", "check_against_measurements": {"summary": "The valence offsets were compared with published measurements on 103 pairs, whatever face was measured, and the conduction offsets on 40, many of them derived from measured gaps. They were 0.91 and 0.93 eV off (root mean square). Half of the valence offsets were within 0.38 eV, but 19 missed by over 1 eV, and the worst by 3.9 eV. Sorted afterwards, those with a face that is said to be made neutral by a partly filled plane, or with a warning of a field, did no better than predicting no change, and those with a gap of over 6 eV were about 1.2 eV off. The work and the dipole are unchecked. About a fifth of the library was added after this comparison: most of its magnets, ordered alloys and semimetals, every crystal of over 24 atoms, and those with Pr, Nd or a noble gas.", "properties": {"valence offset": {"bar": "missed, with a mean error in a change of 0.92 eV, against a bar of 0.35 and 1.76 for predicting no change", "least_change_taken_as_resolved": "0.95 eV"}, "conduction offset": {"bar": "missed, with a mean error in a change of 0.70 eV, against a bar of 0.35 and 1.42 for predicting no change", "least_change_taken_as_resolved": "0.95 eV"}}}, "warnings": ["Nothing tests how far the two crystals would react in time, or whether this interface could be grown. Other faces, endings or oxygen contents can give very different values."], "caution": "Some of these results are doubtful; see the notes after them.", "substrate": {"formula": "Si2N2O", "space_group": "Cmc2_1", "lattice_lengths_A": [8.874, 5.489, 4.849], "face": "(110)", "cells_in_the_ending": 1, "outer_planes_before_relaxing": "SiN, O at 0.6 Å, N at 1.2 Å, Si₂ at 1.6 Å", "on_the_relaxed_bare_face": "each element's outermost atom lies at a depth of 0.0 Å for N, 0.4 Å for Si and 0.5 Å for O", "hse06_gap_eV": 6.65, "r2scan_rvv10_gap_without_spin_orbit_coupling_eV": 5.54, "spin_orbit_coupling_included": false, "bare_ionisation_energy_eV": 7.83, "bare_electron_affinity_eV": 1.18}, "film": {"formula": "CdP2", "space_group": "Pna2_1", "lattice_lengths_A": [9.919, 5.402, 5.17], "face": "(010)", "cells_in_the_ending": 1, "outer_planes_before_relaxing": "Cd, P at 0.9 Å, P at 1.8 Å, CdP at 2.6 Å (the cut goes through a plane of P₂, and leaves it partly filled, with P)", "on_the_relaxed_bare_face": "each element's outermost atom lies at a depth of 0.0 Å for Cd and 0.3 Å for P", "note": "The lattice lengths are the unstrained crystal's, and the bare levels the strained film's.", "hse06_gap_eV": 2.12, "r2scan_rvv10_gap_without_spin_orbit_coupling_eV": 1.6, "spin_orbit_coupling_included": true, "bare_ionisation_energy_eV": 4.48, "bare_electron_affinity_eV": 2.36}, "fit": "1 cell of CdP₂(010) on 2 of Si₂N₂O(110), with [001] along [1-10], in 50.6 Å² and 122 atoms; the film is strained by +0.9% and −2.2% in the plane and +0.9% along its normal", "values": {"valence_offset_eV": 1.23, "conduction_offset_eV": -3.31, "work_of_separation_J_per_m2": 0.75, "shortest_distance_across_A": 2.24, "interface_dipole_eV": -2.12, "alignment": "straddling (type I), with the lower conduction edge in CdP₂ and the higher valence edge in CdP₂"}, "standard_errors": {}, "definitions": {"valence_offset_eV": "The film's valence edge less the substrate's.", "conduction_offset_eV": "The film's conduction edge less the substrate's.", "work_of_separation_J_per_m2": "The energy to part the interface into two relaxed slabs, with the film still strained.", "shortest_distance_across_A": "The shortest distance between an atom of the substrate and one of the film.", "interface_dipole_eV": "How far joining raises the film's levels against the substrate's, from where a common vacuum level puts them."}, "search": ["the learned potential PET-MAD, with D3's dispersion, relaxed 32 placings, and has a work of separation of 1.04 J/m² for this one", "Si₂N₂O ends, before relaxing and in one cell of its face, in SiN, O at 0.6 Å, N at 1.2 Å, Si₂ at 1.6 Å", "CdP₂ ends, before relaxing and in one cell of its face, in Cd, P at 0.9 Å, P at 1.8 Å, CdP at 2.6 Å (the cut goes through a plane of P₂, and leaves it partly filled, with P)"], "other_endings": [], "bonding": "shortest distance across 2.24 Å (Cd–N, the film's atom first); contacts within 1.17 times their covalent radii and 0.7 Å of both atoms' shortest: Cd–N 2.0 per nm² at 2.24 Å, P–Si 2.0 per nm² at 2.27 Å, Cd–O 2.0 per nm² at 2.41 Å, Cd–Si 2.0 per nm² at 2.59 Å", "structure": {"cell_A": [[0.0, 5.217, 0.0], [-9.698, 0.0, 0.0], [0.0, 0.0, 51.2]], "symbols": "N Si O N Si Si N O Si N N Si O N Si Si N O Si N N Si O N Si Si N O Si N N Si O N Si Si N O Si N N Si O N Si Si N O Si N N Si O N Si Si N O Si N N Si O N Si Si N O Si N N Si O N Si Si N O Si N Cd P P P Cd P P Cd P P Cd P P Cd P P Cd P P Cd P P Cd P P Cd P P Cd P P Cd P P Cd P P Cd P P P Cd", "substrate_atoms": 80, "positions_from_the_learned_potential_A": [[-4.12, 2.26, 6.82], [-2.62, 2.62, 7.24], [-2.03, 4.1, 7.35], [-1.67, 1.46, 7.98], [-9.67, 1.68, 8.22], [-2.42, 0.01, 8.5], [-4.1, 0.19, 8.79], [-4.63, 2.77, 9.46], [-0.0, 4.31, 9.91], [-1.68, 4.71, 9.97], [-4.1, 4.51, 11.45], [-2.43, 4.88, 11.51], [-2.17, 1.17, 12.04], [-1.68, 3.77, 12.6], [-0.0, 4.01, 12.92], [-2.43, 2.33, 13.15], [-4.1, 2.56, 13.47], [-4.59, 5.16, 14.03], [-0.0, 1.45, 14.57], [-1.68, 1.84, 14.63], [-4.1, 1.61, 16.11], [-2.43, 1.99, 16.17], [-2.17, 3.5, 16.71], [-1.68, 0.89, 17.27], [-0.0, 1.12, 17.58], [-2.43, 4.66, 17.82], [-4.1, 4.89, 18.14], [-4.59, 2.27, 18.7], [-0.01, 3.78, 19.23], [-1.68, 4.18, 19.29], [-4.11, 3.98, 20.78], [-2.43, 4.39, 20.84], [-2.24, 0.72, 21.28], [-1.68, 3.29, 21.93], [-0.02, 3.47, 22.22], [-2.4, 1.79, 22.54], [-4.1, 2.05, 22.8], [-4.46, 4.61, 23.46], [-0.1, 0.97, 23.82], [-1.69, 1.28, 23.93], [-8.97, 2.26, 6.82], [-7.47, 2.62, 7.24], [-6.88, 4.1, 7.35], [-6.52, 1.46, 7.98], [-4.82, 1.68, 8.22], [-7.27, 0.01, 8.5], [-8.95, 0.19, 8.79], [-9.48, 2.77, 9.46], [-4.85, 4.31, 9.91], [-6.53, 4.71, 9.97], [-8.95, 4.51, 11.45], [-7.28, 4.88, 11.51], [-7.02, 1.17, 12.04], [-6.52, 3.77, 12.6], [-4.85, 4.01, 12.92], [-7.27, 2.33, 13.15], [-8.95, 2.56, 13.47], [-9.44, 5.16, 14.03], [-4.85, 1.45, 14.57], [-6.52, 1.84, 14.63], [-8.95, 1.61, 16.11], [-7.27, 1.99, 16.17], [-7.02, 3.5, 16.71], [-6.52, 0.89, 17.27], [-4.85, 1.12, 17.58], [-7.27, 4.66, 17.82], [-8.95, 4.89, 18.14], [-9.44, 2.27, 18.7], [-4.85, 3.78, 19.25], [-6.52, 4.14, 19.29], [-8.94, 3.95, 20.75], [-7.28, 4.39, 20.81], [-7.12, 0.76, 21.12], [-6.54, 3.35, 22.04], [-4.81, 3.51, 22.29], [-7.27, 1.77, 22.4], [-8.93, 2.06, 22.77], [-9.34, 4.65, 23.31], [-4.85, 0.95, 23.9], [-6.52, 1.06, 23.72], [-0.01, 1.86, 44.38], [-8.15, 3.73, 43.96], [-9.63, 5.06, 42.93], [-7.14, 2.46, 42.5], [-2.08, 4.5, 41.74], [-8.47, 0.98, 41.47], [-3.89, 1.02, 41.31], [-6.99, 4.22, 40.62], [-2.53, 2.47, 40.3], [-4.83, 5.14, 39.68], [-0.26, 1.7, 39.47], [-3.61, 3.54, 38.75], [-8.42, 3.52, 38.51], [-5.13, 1.7, 37.84], [-9.67, 5.13, 37.64], [-7.34, 2.51, 36.95], [-2.17, 4.3, 36.74], [-8.57, 0.91, 36.07], [-3.72, 0.91, 35.79], [-7.02, 4.29, 35.12], [-2.5, 2.51, 34.91], [-4.82, 5.13, 34.23], [-0.29, 1.7, 34.02], [-3.58, 3.52, 33.35], [-8.42, 3.52, 33.07], [-5.13, 1.7, 32.4], [-9.67, 5.13, 32.19], [-7.34, 2.51, 31.5], [-2.17, 4.3, 31.29], [-8.52, 0.88, 30.66], [-3.81, 0.84, 30.3], [-6.95, 4.31, 29.61], [-2.6, 2.51, 29.51], [-4.76, 5.08, 28.59], [-0.39, 1.63, 28.76], [-3.41, 3.52, 27.81], [-8.64, 3.54, 27.87], [-4.67, 1.56, 26.45], [-0.32, 5.02, 27.0], [-7.4, 2.56, 26.37], [-8.66, 0.88, 25.75], [-7.24, 4.3, 24.52]], "relaxed_positions_A": [[-4.12, 2.26, 6.82], [-2.62, 2.62, 7.24], [-2.03, 4.1, 7.35], [-1.67, 1.46, 7.98], [-9.67, 1.68, 8.22], [-2.42, 0.01, 8.5], [-4.1, 0.19, 8.79], [-4.63, 2.77, 9.46], [-0.0, 4.31, 9.91], [-1.68, 4.71, 9.97], [-4.1, 4.51, 11.45], [-2.43, 4.88, 11.51], [-2.17, 1.17, 12.04], [-1.68, 3.77, 12.6], [-0.0, 4.01, 12.92], [-2.43, 2.33, 13.15], [-4.1, 2.56, 13.47], [-4.59, 5.16, 14.03], [-0.0, 1.45, 14.57], [-1.68, 1.84, 14.63], [-4.1, 1.61, 16.11], [-2.43, 1.99, 16.17], [-2.17, 3.5, 16.71], [-1.68, 0.89, 17.27], [-0.0, 1.12, 17.58], [-2.43, 4.66, 17.82], [-4.1, 4.89, 18.14], [-4.59, 2.27, 18.7], [-0.01, 3.78, 19.22], [-1.68, 4.17, 19.3], [-4.12, 3.98, 20.79], [-2.44, 4.39, 20.84], [-2.24, 0.72, 21.29], [-1.7, 3.29, 21.95], [-0.03, 3.47, 22.22], [-2.43, 1.8, 22.53], [-4.12, 2.03, 22.8], [-4.49, 4.61, 23.47], [-0.12, 0.94, 23.79], [-1.71, 1.24, 23.92], [-8.97, 2.26, 6.82], [-7.47, 2.62, 7.24], [-6.88, 4.1, 7.35], [-6.52, 1.46, 7.98], [-4.82, 1.68, 8.22], [-7.27, 0.01, 8.5], [-8.95, 0.19, 8.79], [-9.48, 2.77, 9.46], [-4.85, 4.31, 9.91], [-6.53, 4.71, 9.97], [-8.95, 4.51, 11.45], [-7.28, 4.88, 11.51], [-7.02, 1.17, 12.04], [-6.52, 3.77, 12.6], [-4.85, 4.01, 12.92], [-7.27, 2.33, 13.15], [-8.95, 2.56, 13.47], [-9.44, 5.16, 14.03], [-4.85, 1.45, 14.57], [-6.52, 1.84, 14.63], [-8.95, 1.61, 16.11], [-7.27, 1.99, 16.17], [-7.02, 3.5, 16.71], [-6.52, 0.89, 17.27], [-4.85, 1.12, 17.58], [-7.27, 4.66, 17.82], [-8.95, 4.89, 18.14], [-9.44, 2.27, 18.7], [-4.85, 3.78, 19.24], [-6.53, 4.14, 19.3], [-8.95, 3.95, 20.76], [-7.29, 4.39, 20.81], [-7.11, 0.75, 21.16], [-6.56, 3.35, 22.06], [-4.82, 3.51, 22.29], [-7.28, 1.77, 22.42], [-8.94, 2.05, 22.78], [-9.34, 4.63, 23.33], [-4.86, 0.95, 23.93], [-6.54, 1.08, 23.77], [0.11, 1.92, 44.45], [-8.03, 3.78, 44.03], [-9.52, 5.11, 43.0], [-7.02, 2.51, 42.57], [-1.97, 4.55, 41.82], [-8.36, 1.04, 41.54], [-3.77, 1.07, 41.38], [-6.87, 4.27, 40.69], [-2.41, 2.52, 40.37], [-4.71, 5.2, 39.76], [-0.15, 1.76, 39.55], [-3.49, 3.59, 38.83], [-8.31, 3.57, 38.59], [-5.02, 1.75, 37.92], [-9.55, 5.18, 37.71], [-7.22, 2.56, 37.02], [-2.06, 4.35, 36.82], [-8.45, 0.97, 36.14], [-3.61, 0.97, 35.87], [-6.91, 4.35, 35.19], [-2.38, 2.57, 34.99], [-4.7, 5.18, 34.3], [-0.17, 1.75, 34.09], [-3.46, 3.57, 33.42], [-8.31, 3.57, 33.14], [-5.02, 1.75, 32.47], [-9.55, 5.18, 32.26], [-7.22, 2.56, 31.58], [-2.06, 4.35, 31.37], [-8.4, 0.93, 30.72], [-3.71, 0.87, 30.34], [-6.82, 4.35, 29.72], [-2.51, 2.57, 29.56], [-4.66, 5.16, 28.6], [-0.28, 1.67, 28.86], [-3.34, 3.55, 27.84], [-8.54, 3.59, 27.93], [-4.52, 1.56, 26.43], [-0.28, 5.02, 27.11], [-7.41, 2.58, 26.35], [-8.7, 0.91, 25.77], [-7.24, 4.27, 24.44]], "largest_force_eV_per_A": 0.022}, "notes_on_the_results": {"warnings": ["CdP₂'s bare levels, and so the dipole, are those of its partly filled plane, and may be far from a real surface's. So may the line-up, where the crystals hardly bond.", "The joined cell has next to no gap in r²SCAN, so the offsets depend on how the states there are filled."]}, "run_times": ["structure search with the learned potential PET-MAD and D3 (122 atoms): 419 s on 16 vCPUs (AMD EPYC).", "r²SCAN+rVV10 potentials and edges of a bulk crystal in our DFT code, 2 runs (10 to 12 atoms): 7 to 12 s each on 16 vCPUs (AMD EPYC).", "HSE06 band edges of a bulk crystal in our DFT code, 2 runs (10 to 12 atoms): 7 to 13 s each on 16 vCPUs (AMD EPYC).", "r²SCAN+rVV10 relaxation of a slab in our DFT code, 3 runs (42 to 122 atoms): 50 to 327 s each on 16 vCPUs (Intel Xeon).", "r²SCAN+rVV10 single point of a slab in our DFT code, 3 runs (42 to 122 atoms): 32 to 155 s each on 16 vCPUs (Intel Xeon)."]}